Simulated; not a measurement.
{"formula": "Hf6ZnIn5", "space_group": "Cmmm", "property": "Bader charges", "method": {"name": "r²SCAN, with Bader's analysis of the density", "program": "our DFT code", "known_error": "In our tests on over 100 crystals, our DFT code's and VASP's mean charges of an element differed by 0.01 e in the median, and by about 0.3 e at most, in perchlorates, where our DFT code's match a calculation with all the electrons."}, "notes": ["Sites are numbered by element in the order of the structure's list, and are given only where an element's atoms differ by 0.05 e or more.", "A Bader charge is not an oxidation state: in a salt it's usually smaller, and in an alloy it also counts how the atoms share the space.", "Our own script averages the atoms' charges, and gives any maximum of the density on a bond between two like atoms of a non-metal or metalloid to those atoms.", "Electrons between the atoms, as in an electride, count as an atom's unless the density has a maximum there.", "The values leave out spin–orbit coupling."], "values": {"mean_charges_e": {"Hf": 0.81, "Zn": -0.72, "In": -0.83}, "charges_of_unlike_sites_e": {"In1": -0.79, "In2": -0.89, "In3": -0.78}, "mean_basin_volumes_Å3": {"Hf": 18.3, "Zn": 19.1, "In": 24.1}}, "structure": {"cell": {"a": 4.348, "b": 13.064, "c": 8.776}, "sites": [["Hf", "4k", 0, 0, 0.2425], ["Hf", "8n", 0, 0.3347, 0.2437], ["Zn", "2b", 0.5, 0, 0], ["In", "2c", 0.5, 0, 0.5], ["In", "4i", 0, 0.1623, 0], ["In", "4j", 0, 0.1667, 0.5]], "relaxed_in": "r²SCAN", "starting_structure": "a guess, made by putting other elements into a known structure and scaling its cell"}, "ground_state": {"method": "r²SCAN", "program": "our DFT code", "energy_above_hull_meV_per_atom": 23, "magnetic_order": "none"}, "run_times": {"this_property": ["Our DFT code, r²SCAN single point with Bader charges (12 atoms, 400 k-points): 27 s on 16 vCPUs (AMD EPYC)."]}}